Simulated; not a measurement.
{"reaction": "MoHCp(CO)2 + HCl → MoH2CpCl(CO)2", "what": "Oxidative addition in the gas: the metal inserts into the Cl–H bond of HCl.", "abbreviations": {"Cp": "cyclopentadienyl, C5H5"}, "about": "One reaction of two uncharged molecules in the gas. The first is a precursor for atomic layer or chemical vapour deposition, a fragment of one or the product of its earlier exchanges, and the other a co-reactant, etchant, by-product or radical that it may meet. Such reactions run where doses overlap, and are only analogues of those on a surface. The reaction was listed by rule, so the same pair may react faster in another way, and its molecules may never have been made. Each is taken as a monomer, though some, such as BH3 and many of Al's, dimerise. Formulas show which atoms are joined, and no multiple bonds.", "method": {"program": "PySCF 2.15.1, in Gaussian basis sets with density fitting. Elements beyond Kr have scalar-relativistic core potentials, and lighter ones no relativity.", "search": "The learned potential OrbMol-v2 searched each molecule's shapes, conformers and spins. It sought the path from random guesses with the bonds half made, and by drawing the free molecules together, and followed each saddle down on both sides. Isomers of one complex are taken to interconvert freely.", "structures": "The lowest few forms of each molecule and the lowest path's saddles were relaxed in ωB97X-D3(BJ), in def2-TZVP with def2-SVP on C and H. So were that path's intermediates, and the reactants' complex and the deepest one where the potential binds them by over 34 kJ/mol, in one whole spin. That functional also gave the harmonic vibrations (by finite differences), the dipoles, the Mayer bond orders and the Hirshfeld charges, whose free atoms are spherical, spin-restricted Hartree–Fock ones.", "energies": "Single points on those structures in def2-TZVPD, with no counterpoise correction. ωB97M-V is the main method, and each molecule has the spin that is lowest in it. Open shells are unrestricted, and so is a singlet saddle, pair's complex or molecule with a partly filled d shell, where ωB97X-D3(BJ) finds that lower. Those states were tested for stability only in that functional, from which the others start. The d⁰ molecules of Cr, Ru and Os were tested too, unless a doubt says otherwise, but are taken as open shells only where all four functionals prefer that by 8 kJ/mol or more, since exact exchange favours it. Other singlet molecules are restricted and untested. r²SCAN has no exact exchange, and usually puts barriers too low. Spin–orbit coupling is left out, but for the levels of free O, OH and halogen atoms, which are from separate first-order PBE0 runs in our DFT code.", "CCSD(T)": "On restricted Hartree–Fock orbitals with a frozen core, in def2-TZVPP, plus MP2's change on going to def2-QZVPP. It isn't extrapolated to a complete basis. Transition metals' outer s and p shells, and the d shells of Ga to Br and In to I, are correlated in these valence bases with no counterpoise correction, which overbinds their saddles and complexes (by up to 26 kJ/mol, or 39%, in a few tests in MP2).", "thermal_terms": "Ideal gases at 1 bar, of rigid rotors with unscaled harmonic vibrations, each in one conformer. The entropy of modes under about 100 cm⁻¹ is damped by Grimme's formula. All the methods share these terms.", "rates": "Transition-state theory from the free reactants over each saddle, with Eckart's tunnelling. That is in series with their meeting, as hard spheres 5 Å across, and with the products' parting, by detailed balance with such a meeting (or for a single product, with its falling apart at kT/h). They're forward rates, in the limit of high pressure, with any complex in a steady state. An error of 10 kJ/mol changes one eightfold at 300 °C. The shared entropies' error can be tenfold too, and isn't in the spread."}, "known_errors": ["Against measurements on small molecules, ωB97M-V missed three of our five marks. Its reaction enthalpies are off by 7 kJ/mol on average (8%) in 27 cases with no transition metal, which passed, and by 20 (24%) in 14 with one, which missed. Its 16 rates of abstraction are off threefold on average, which passed. Its 12 other rates are off twentyfold, and their changes between like cases by 106%, which missed. The worst are its only two of transition metals: Ti(NMe2)4 with NH3 is ten million times too slow, for no known reason, and Fe(CO)4 with H2, which changes spin, 20,000 times too fast. Its 20 activation energies are off by 7 kJ/mol (42%), which missed. In that order CCSD(T), which lacks that Ti case, is off by 6%, 16%, elevenfold, eightfold and 21%. Four more cases have no calculated rate. Nearly all the rates are of silanes and germanes, and none is of Mo, W, Ru, Rh or Ir, nor of an exchange between centres, a silylation, an addition to an oxo or a transfer of O.", "In 47 random cases with a rate, most of them small, a separate search from other random starts gave one over ten times higher in 1 (2%), by 300,000 times, and over ten times lower in 2.", "DFT refines only the potential's lowest saddle for a stage, unless that fails. "], "molecules": {"MoHCp(CO)2": {"spin": "singlet", "other_spins_over_it_kJ_mol": {"triplet": {"ωB97M-V": 9.6, "PW6B95-D3(BJ)": 25.3, "PBE0-D3(BJ)": 18.6, "r²SCAN-D4": 17.5}}, "charges_e": ["Mo +0.36"], "dipole_D": 3.51, "symmetry_number": 1}, "HCl": {"spin": "singlet", "reacting_bonds": ["Cl–H 1.28 Å, order 0.99"], "charges_e": ["Cl -0.13"], "dipole_D": 1.26, "symmetry_number": 1}, "MoH2CpCl(CO)2": {"spin": "singlet", "reacting_bonds": ["Mo–Cl 2.45 Å, order 0.88", "Mo–H 1.70 Å, order 0.74"], "charges_e": ["Mo +0.36"], "dipole_D": 5.58, "symmetry_number": 1}}, "the_parted_bond_in_the_product": "Cl–H 2.66 Å, order 0.00", "reaction_enthalpy_at_298_K_kJ_mol": {"ωB97M-V": -128.8, "PW6B95-D3(BJ)": -120.0, "PBE0-D3(BJ)": -123.8, "r²SCAN-D4": -128.5, "CCSD(T)": -132.2, "range": "12.2 kJ/mol, 10% of their mean size", "signs": "agree"}, "of_which_zero_point_kJ_mol": 9.0, "reaction_entropy_at_298_K_J_mol_K": -145.7, "ωB97M-V_reaction_free_energy_at_1_bar_kJ_mol": {"100 °C": -74.2, "200 °C": -59.5, "300 °C": -44.8, "400 °C": -30.2}, "paths": [{"whole_spin": "singlet", "tries": 88, "path": "The lowest found. A lower one may exist.", "stages": [{"no_barrier": "On the potential the free reactants can fall together into the product with no barrier. ωB97X-D3(BJ) single points at 21 places on that approach, from +6 to -131 kJ/mol over those molecules in their lowest spins, show none over 4 kJ/mol, though one between two of them wouldn't show, and that functional and basis tend to bind more than ωB97M-V does."}], "lowest_complexes_found": [{"what": "the reactants' complex", "enthalpy_over_the_free_reactants_at_298_K_kJ_mol": {"ωB97M-V": -57.4, "PW6B95-D3(BJ)": -53.9, "PBE0-D3(BJ)": -58.4, "r²SCAN-D4": -58.5, "range": "4.6 kJ/mol, 8% of their mean size", "signs": "agree"}, "entropy_at_298_K_J_mol_K": -132.1, "parting": ["Cl–H 1.28 Å, order 0.94"], "forming": ["Mo–Cl 2.58 Å, order 0.38", "Mo–H 3.14 Å, order 0.00"], "charge_on_the_first_reactants_atoms_e": -0.19}]}], "rates": {"no_saddle": "The methods enter only by the reaction's free energy, so their agreement says nothing of the rate's error.", "°C": [100, 200, 300, 400], "log10_rate_constant_cm3_per_molecule_and_s": {"hard spheres": [-9.4, -9.4, -9.3, -9.3]}, "ωB97M-V_log10_chance_per_collision": [0.0, 0.0, 0.0, 0.0], "ωB97M-V_limited_at_300_°C_by": "the reactants' meeting, so this is only a ceiling, and the need to line up can make the real rate far lower"}, "doubts": ["A single product has to lose its energy in collisions, so at a reactor's low pressure the rate can be far lower, or the product may fall apart in another way."], "run_times": ["search over shapes, conformers and spins, with the learned potential OrbMol-v2, 3 runs (2 to 18 atoms): 10 to 159 s each on 4 vCPUs (AMD EPYC).", "ωB97X-D3(BJ) relaxations and vibrations, and single points in four functionals, in PySCF, 2 runs (16 to 18 atoms): 5,638 to 6,035 s each on 8 vCPUs (AMD EPYC).", "ωB97X-D3(BJ) relaxations and vibrations, and single points in four functionals, in PySCF (2 atoms): 8 s on 4 vCPUs (AMD EPYC).", "search for a reaction's path, with the learned potential OrbMol-v2 (18 atoms): 484 s on 16 vCPUs (AMD EPYC).", "ωB97X-D3(BJ) single points along a path, in PySCF (18 atoms): 870 s on 8 vCPUs (AMD EPYC).", "ωB97X-D3(BJ) relaxation of a complex, its vibrations, and single points in four functionals, in PySCF (18 atoms): 2,971 s on 8 vCPUs (AMD EPYC).", "CCSD(T) in a triple-zeta basis, and MP2 in that and a quadruple-zeta one, in PySCF, 2 runs (16 to 18 atoms): 5,195 to 9,779 s each on 32 vCPUs (AMD EPYC).", "CCSD(T) in a triple-zeta basis, and MP2 in that and a quadruple-zeta one, in PySCF (2 atoms): 4 s on 4 vCPUs (AMD EPYC)."]}